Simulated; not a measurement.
{"formula": "EuGa2(SeO3)4", "space_group": "P2/m", "property": "effective masses", "method": {"name": "r²SCAN without spin–orbit coupling or phonons, as the bare bands' conductivity masses, averaged over each edge's carriers at 300 K", "program": "The DFT code and BoltzTraP2 26.3.1", "known_error": "We have no test on magnets or on bands as narrow as its holes', whose masses depend strongly on the functional, and whose real carriers often hop as small polarons."}, "notes": ["A carrier's mass is the harmonic mean over directions.", "The distance to the next band is the least at one k-point, among the states within 0.1 eV of the edge.", "A density-of-states mass is that of one band with both spins which would hold as many carriers.", "Spin–orbit coupling on its heavy atoms can change the masses markedly.", "The moments are held in their order, which a real crystal may have lost at 300 K. Another order, even of nearly the same energy, can halve or double a heavy mass.", "Values are capped at 50 mₑ. A heavier mass is only rough, and the interpolation's noise can make it far too light.", "r²SCAN puts europium's filled 4f states too high, so the holes here may be theirs where a real crystal's aren't.", "Coordinates of k are in the reciprocal axes of the conventional cell.", "The remaining notes are on the crystal's structure and ground state.", "r²SCAN can make the volume of a compound of divalent Eu 5% too small.", "r²SCAN puts europium's filled 4f states too high, so the real gap may be much wider than r²SCAN's.", "r²SCAN can choose the wrong magnetic order, or give one to a crystal that really has none."], "caution": "Some of these results are doubtful; see the notes after them.", "structure": {"cell": {"a": 7.021, "b": 5.319, "c": 7.098, "beta": 91.49}, "sites": [["Eu", "1a", 0, 0, 0], ["Ga", "1c", 0, 0, 0.5], ["Ga", "1e", 0.5, 0.5, 0], ["Se", "2m", 0.4139, 0, 0.7785], ["Se", "2n", 0.2081, 0.5, 0.3946], ["O", "2m", 0.2704, 0, 0.5844], ["O", "2n", 0.3983, 0.5, 0.2564], ["O", "4o", 0.0708, 0.2536, 0.3077], ["O", "4o", 0.3176, 0.2373, 0.9131]], "relaxed_in": "r²SCAN", "starting_structure": "a guess, made by putting other elements into another crystal's structure, and relaxing or resizing it with learned potentials"}, "values": {"electron_mass_mₑ": 0.66, "electron_masses_by_direction_mₑ": {"along b": 0.54, "at 13° from [10−1]": 0.56, "at 12° from [101]": 1.1}, "electron_density_of_states_mass_mₑ": 0.43, "effective_density_of_conduction_states_at_300_K_per_cm3": 7e+18, "conduction_bottom_at": "Γ", "distance_to_the_next_conduction_band_of_its_spin_eV": 0.43, "distance_to_the_conduction_bottom_of_the_other_spin_eV": 0.09, "hole_mass_mₑ": 40, "hole_masses_by_direction_mₑ": {"along a": 23, "normal to the ab plane": 49, "along b": "over 50"}, "hole_density_of_states_mass_mₑ": 14, "effective_density_of_valence_states_at_300_K_per_cm3": 1.3e+21, "valence_top_at": "zone-boundary point k = (0.5, 0, −0.5)", "distance_to_the_next_valence_band_of_its_spin_eV": 0.0, "distance_to_the_valence_top_of_the_other_spin_eV": "over 3"}, "ground_state": {"method": "r²SCAN", "program": "dft", "energy_above_hull_meV_per_atom": 15, "magnetic_order": "ferromagnetic", "kind_of_order_is_decided_in_this_method": false}, "notes_on_the_results": {"notes": ["Holes, whose edge lies at the zone-boundary point k = (0.5, 0, −0.5): 22.7 mₑ along a, 49.3 normal to the ab plane and 91 along b, with a harmonic mean of 39.8. Their density-of-states mass, that of one band with both spins which would hold as many carriers as all their valleys do, is 14.2 mₑ. At the edge's own wavevector, the next band of its spin lies 0.09 eV lower. Among the states within 0.1 eV of the edge, that vertical distance falls to zero. The other spin's edge lies about 4.28 eV lower.", "The gap of these bands, 0.34 eV, is well under HSE06's, 2.25, so their edges may be other states than the real ones, or have other shapes.", "The remaining notes are on the crystal's structure and ground state.", "The magnetic order is undecided, since the lowest states are too close to rank with confidence.", "The gap depends on the order: in r²SCAN and on the same k-points, another state, with opposed spins and no net moment, has a gap that is 0.06 eV wider."]}, "run_times": {"this_property": ["r²SCAN single point with band energies, 5 runs (19 atoms, 160 k-points, spin-polarised): from 30 s to 83 s (both of those: bands at 320 k-points) on 16 vCPUs, summing to 4.8 min.", "BoltzTraP2, band interpolation and Boltzmann transport (19 atoms, 9 bands, 302 irreducible k-points): 8 s on 4 vCPUs (AMD EPYC).", "Together these used 77 vCPU-minutes."]}}